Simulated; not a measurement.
{"material": "Cmcm DyCl₃(021) on Fd-3m La₂Zr₂O₇(110)", "family": "junctions of semiconductors and insulators", "design": {"substrate": "La2Zr2O7", "film": "DyCl3", "fit": 1}, "method": "One abrupt interface between two stoichiometric slabs in vacuum, at 0 K, with the film strained to the substrate. Indices are on the axes of each space group's standard setting. Each crystal was relaxed beforehand in r²SCAN+rVV10 in VASP. The learned potential PET-MAD ranked its faces and endings, and with D3 chose the arrangement, and but for magnetic metals and some other magnets set the film's thinning and inner displacements and each slab's far face, which DFT holds as they are. r²SCAN+rVV10 in our DFT code (PAW, 480 eV, dipole correction) relaxed up to 6 Å on each side of the interface, and the same atoms of each slab alone, for up to three pairs of endings. The values are those of the pair with the highest work of separation less the cost of its two cuts, which is the potential's less what the bare slabs gain in DFT. Band edges are those of the unstrained bulk crystals in HSE06, plus any spin–orbit shift from r²SCAN in VASP, lined up by the atoms' potentials in each slab's middle, and followed to the interface along any field there.", "check_against_measurements": {"summary": "The valence offsets were compared with published measurements on 103 pairs, whatever face was measured, and the conduction offsets on 40, many of them derived from measured gaps. They were 0.91 and 0.93 eV off (root mean square). Half of the valence offsets were within 0.38 eV, but 19 missed by over 1 eV, and the worst by 3.9 eV. Sorted afterwards, those with a face that is said to be made neutral by a partly filled plane, or with a warning of a field, did no better than predicting no change, and those with a gap of over 6 eV were about 1.2 eV off. The work and the dipole are unchecked. About a fifth of the library was added after this comparison: most of its magnets, ordered alloys and semimetals, every crystal of over 24 atoms, and those with Pr, Nd or a noble gas.", "properties": {"valence offset": {"bar": "missed, with a mean error in a change of 0.92 eV, against a bar of 0.35 and 1.76 for predicting no change", "least_change_taken_as_resolved": "0.95 eV"}, "conduction offset": {"bar": "missed, with a mean error in a change of 0.70 eV, against a bar of 0.35 and 1.42 for predicting no change", "least_change_taken_as_resolved": "0.95 eV"}}}, "known_limit": "Where our DFT code holds a lanthanide's 4f shell in the core, it uses pslibrary's PAW files with an added f projector. That projector was set by agreement with VASP, so a repeat in VASP isn't wholly independent. Our DFT code often warns that a k-mesh, which is shifted off Γ, lacks the crystal's symmetry. For 107 bulk crystals with that warning, the HSE06 gaps were within 0.1 eV of VASP's. Its effect on the slabs is untested.", "warnings": ["The 4f electrons of Dy are held in the core, as for a trivalent atom, by pslibrary's PAW files with an added f projector that was set by agreement with VASP.", "Nothing tests how far the two crystals would react in time, or whether this interface could be grown. Other faces, endings or oxygen contents can give very different values."], "caution": "Some of these results are doubtful; see the notes after them.", "substrate": {"formula": "La2Zr2O7", "space_group": "Fd-3m", "lattice_lengths_A": [10.784, 10.784, 10.784], "face": "(110)", "cells_in_the_ending": 1, "outer_planes_before_relaxing": "O₂, LaZr at 0.3 Å, O₂ at 0.7 Å, La₂Zr₂O₆ at 2.2 Å (the cut goes through a plane of O₄, and leaves it partly filled, with O₂)", "on_the_relaxed_bare_face": "each element's outermost atom lies at a depth of 0.0 Å for O, 0.2 Å for La and 0.3 Å for Zr", "hse06_gap_eV": 5.55, "r2scan_rvv10_gap_without_spin_orbit_coupling_eV": 4.49, "spin_orbit_coupling_included": true, "bare_ionisation_energy_eV": 6.65, "bare_electron_affinity_eV": 1.1}, "film": {"formula": "DyCl3", "space_group": "Cmcm", "lattice_lengths_A": [3.777, 11.799, 8.463], "face": "(021)", "cells_in_the_ending": 1, "outer_planes_before_relaxing": "Cl, DyCl at 1.6 Å, Cl at 2.1 Å", "on_the_relaxed_bare_face": "each element's outermost atom lies at a depth of 0.0 Å for Cl and 1.6 Å for Dy", "note": "The lattice lengths are the unstrained crystal's, and the bare levels the strained film's.", "hse06_gap_eV": 4.78, "r2scan_rvv10_gap_without_spin_orbit_coupling_eV": 3.98, "spin_orbit_coupling_included": true, "bare_ionisation_energy_eV": 8.57, "bare_electron_affinity_eV": 3.79}, "fit": "4 cells of DyCl₃(021) on 2 of La₂Zr₂O₇(110), with [100] along [1-10], in 164.5 Å² and 348 atoms; the film is strained by +4.5% and +0.9% in the plane and −2.5% along its normal", "values": {"valence_offset_eV": 0.32, "conduction_offset_eV": -0.44, "work_of_separation_J_per_m2": 0.82, "shortest_distance_across_A": 2.15, "interface_dipole_eV": 2.25, "alignment": "straddling (type I), with the lower conduction edge in DyCl₃ and the higher valence edge in DyCl₃"}, "standard_errors": {}, "definitions": {"valence_offset_eV": "The film's valence edge less the substrate's.", "conduction_offset_eV": "The film's conduction edge less the substrate's.", "work_of_separation_J_per_m2": "The energy to part the interface into two relaxed slabs, with the film still strained.", "shortest_distance_across_A": "The shortest distance between an atom of the substrate and one of the film.", "interface_dipole_eV": "How far joining raises the film's levels against the substrate's, from where a common vacuum level puts them."}, "search": ["the learned potential PET-MAD, with D3's dispersion, relaxed 32 placings of 2 pairs of endings, and has a work of separation of 0.79 J/m² for this one", "La₂Zr₂O₇ ends, before relaxing and in one cell of its face, in O₂, LaZr at 0.3 Å, O₂ at 0.7 Å, La₂Zr₂O₆ at 2.2 Å (the cut goes through a plane of O₄, and leaves it partly filled, with O₂)", "DyCl₃ ends, before relaxing and in one cell of its face, in Cl, DyCl at 1.6 Å, Cl at 2.1 Å", "the potential has no spin, and was given Y in place of Dy"], "other_endings": ["in the same DFT with DyCl₃ ending in Cl, DyCl at 1.9 Å, Cl at 2.7 Å, which ranks 0.10 J/m² behind: valence offset +0.27 eV, conduction offset −0.49 eV, dipole +2.07 eV and work of separation 0.72 J/m², with a bare ionisation energy of 8.44 eV for DyCl₃ and Dy–O nearest across (its joined cell's furthest atom, of Cl, moved 1.19 Å)"], "bonding": "shortest distance across 2.15 Å (Dy–O, the film's atom first); contacts within 1.17 times their covalent radii and 0.7 Å of both atoms' shortest: Dy–O 2.4 per nm² at 2.15–2.17 Å, Cl–Zr 1.2 per nm² at 2.68 Å, Cl–La 4.9 per nm² at 2.84–3.50 Å", "structure": {"cell_A": [[7.625, 0.0, 0.0], [0.0, 21.567, 0.0], [0.0, 0.0, 53.76]], "symbols": "O O La Zr O O La La Zr Zr O O O O O O O O O O La La Zr Zr O O O O La La Zr Zr O O O O O O O O O O La La Zr Zr O O O O La La Zr Zr O O O O O O O O O O La La Zr Zr O O O O La La Zr Zr O O O O O O O O O O La La Zr Zr O O O O La La Zr Zr O O O O O O O O La Zr O O O O La Zr O O La La Zr Zr O O O O O O O O O O La La Zr Zr O O O O La La Zr Zr O O O O O O O O O O La La Zr Zr O O O O La La Zr Zr O O O O O O O O O O La La Zr Zr O O O O La La Zr Zr O O O O O O O O O O La La Zr Zr O O O O La La Zr Zr O O O O O O O O La Zr O O Cl Dy Cl Cl Cl Cl Dy Cl Cl Dy Cl Cl Cl Cl Dy Cl Cl Dy Cl Cl Cl Cl Dy Cl Cl Dy Cl Cl Cl Cl Dy Cl Cl Dy Cl Cl Cl Cl Dy Cl Cl Dy Cl Cl Cl Cl Dy Cl Cl Dy Cl Cl Cl Cl Dy Cl Cl Dy Cl Cl Cl Cl Dy Cl Cl Dy Cl Cl Cl Cl Dy Cl Cl Dy Cl Cl Cl Cl Dy Cl Cl Dy Cl Cl Cl Cl Dy Cl Cl Dy Cl Cl Cl Cl Dy Cl Cl Dy Cl Cl Cl Cl Dy Cl Cl Dy Cl Cl Cl Cl Dy Cl Cl Dy Cl Cl Cl Cl Dy Cl Cl Dy Cl Cl Cl Cl Dy Cl", "substrate_atoms": 220, "positions_from_the_learned_potential_A": [[5.93, 8.13, 6.9], [1.7, 8.14, 6.89], [3.81, 9.62, 7.12], [7.62, 9.26, 7.22], [1.49, 0.01, 7.44], [6.13, 0.01, 7.44], [1.93, 6.74, 8.9], [5.7, 6.74, 8.89], [1.81, 1.2, 9.06], [5.82, 1.2, 9.06], [3.81, 8.34, 8.93], [0.0, 5.55, 9.04], [0.0, 2.13, 8.99], [3.81, 0.68, 8.76], [0.0, 8.57, 9.05], [3.81, 5.23, 8.97], [1.6, 21.53, 10.58], [2.25, 2.71, 10.44], [5.37, 2.71, 10.43], [6.03, 21.53, 10.58], [7.62, 4.05, 10.74], [3.81, 9.31, 10.97], [7.62, 9.36, 10.96], [3.81, 4.12, 10.74], [6.03, 8.11, 11.22], [5.38, 5.39, 11.25], [2.24, 5.39, 11.25], [1.6, 8.11, 11.22], [5.72, 1.35, 12.78], [1.91, 1.35, 12.78], [5.72, 6.74, 12.78], [1.91, 6.74, 12.78], [0.0, 2.7, 12.78], [3.81, 0.0, 12.78], [3.81, 7.63, 12.78], [0.0, 5.85, 12.78], [3.81, 3.16, 12.78], [0.0, 10.32, 12.78], [5.39, 5.39, 14.36], [6.05, 8.09, 14.36], [1.58, 8.09, 14.36], [2.23, 5.39, 14.36], [3.81, 9.44, 14.69], [0.0, 4.04, 14.69], [3.81, 4.04, 14.69], [0.0, 9.44, 14.69], [2.23, 2.7, 15.02], [1.58, 0.0, 15.02], [6.05, 0.0, 15.02], [5.39, 2.7, 15.02], [1.91, 6.74, 16.59], [5.72, 6.74, 16.59], [1.91, 1.35, 16.59], [5.72, 1.35, 16.59], [3.81, 8.09, 16.59], [0.0, 5.39, 16.59], [0.0, 2.23, 16.59], [3.81, 0.46, 16.59], [0.0, 8.55, 16.59], [3.81, 4.93, 16.59], [1.58, 0.0, 18.17], [2.23, 2.7, 18.17], [5.39, 2.7, 18.17], [6.05, 0.0, 18.17], [0.0, 4.04, 18.5], [3.81, 9.44, 18.5], [0.0, 9.44, 18.5], [3.81, 4.04, 18.5], [6.05, 8.09, 18.83], [5.39, 5.39, 18.83], [2.23, 5.39, 18.83], [1.58, 8.09, 18.83], [5.72, 1.35, 20.41], [1.91, 1.35, 20.41], [5.72, 6.74, 20.41], [1.91, 6.74, 20.41], [0.0, 2.7, 20.41], [3.81, 0.0, 20.41], [3.81, 7.63, 20.41], [0.0, 5.85, 20.41], [3.81, 3.16, 20.41], [0.0, 10.32, 20.41], [5.37, 5.38, 21.89], [6.02, 8.12, 21.97], [1.55, 8.1, 22.0], [2.25, 5.39, 21.91], [3.8, 9.26, 22.2], [7.62, 4.13, 22.37], [3.82, 4.13, 22.39], [7.6, 9.37, 22.29], [2.24, 2.73, 22.68], [1.66, 21.55, 22.66], [6.01, 21.54, 22.65], [5.42, 2.73, 22.69], [1.9, 6.73, 24.38], [5.62, 6.71, 24.43], [1.86, 1.32, 24.11], [5.86, 1.3, 24.11], [3.73, 8.35, 24.3], [7.59, 5.67, 23.97], [0.04, 2.21, 24.25], [3.87, 1.06, 24.6], [7.5, 8.63, 24.25], [3.8, 5.23, 24.12], [1.6, 0.05, 25.72], [6.21, 21.54, 25.68], [3.78, 9.85, 26.07], [7.52, 9.43, 26.08], [5.63, 8.23, 26.5], [1.43, 8.07, 26.51], [5.93, 18.92, 6.9], [1.7, 18.92, 6.89], [3.81, 20.41, 7.12], [7.62, 20.04, 7.22], [1.49, 10.79, 7.44], [6.13, 10.79, 7.44], [1.93, 17.53, 8.9], [5.7, 17.53, 8.89], [1.81, 11.99, 9.06], [5.82, 11.98, 9.06], [3.81, 19.12, 8.93], [0.0, 16.33, 9.04], [0.0, 12.92, 8.99], [3.81, 11.46, 8.76], [0.0, 19.35, 9.05], [3.81, 16.01, 8.97], [1.6, 10.75, 10.58], [2.25, 13.49, 10.44], [5.37, 13.5, 10.43], [6.03, 10.75, 10.58], [7.62, 14.84, 10.74], [3.81, 20.1, 10.97], [7.62, 20.14, 10.96], [3.81, 14.9, 10.74], [6.03, 18.89, 11.22], [5.38, 16.17, 11.25], [2.24, 16.17, 11.25], [1.6, 18.89, 11.22], [5.72, 12.13, 12.78], [1.91, 12.13, 12.78], [5.72, 17.52, 12.78], [1.91, 17.52, 12.78], [0.0, 13.48, 12.78], [3.81, 10.78, 12.78], [3.81, 18.41, 12.78], [0.0, 16.64, 12.78], [3.81, 13.94, 12.78], [0.0, 21.11, 12.78], [5.39, 16.18, 14.36], [6.05, 18.87, 14.36], [1.58, 18.87, 14.36], [2.23, 16.18, 14.36], [3.81, 20.22, 14.69], [0.0, 14.83, 14.69], [3.81, 14.83, 14.69], [0.0, 20.22, 14.69], [2.23, 13.48, 15.02], [1.58, 10.78, 15.02], [6.05, 10.78, 15.02], [5.39, 13.48, 15.02], [1.91, 17.52, 16.59], [5.72, 17.52, 16.59], [1.91, 12.13, 16.59], [5.72, 12.13, 16.59], [3.81, 18.87, 16.59], [0.0, 16.18, 16.59], [0.0, 13.02, 16.59], [3.81, 11.25, 16.59], [0.0, 19.33, 16.59], [3.81, 15.71, 16.59], [1.58, 10.78, 18.17], [2.23, 13.48, 18.17], [5.39, 13.48, 18.17], [6.05, 10.78, 18.17], [0.0, 14.83, 18.5], [3.81, 20.22, 18.5], [0.0, 20.22, 18.5], [3.81, 14.83, 18.5], [6.05, 18.87, 18.83], [5.39, 16.18, 18.83], [2.23, 16.18, 18.83], [1.58, 18.87, 18.83], [5.72, 12.13, 20.41], [1.91, 12.13, 20.41], [5.72, 17.52, 20.41], [1.91, 17.52, 20.41], [0.0, 13.48, 20.41], [3.81, 10.78, 20.41], [3.81, 18.41, 20.41], [0.0, 16.64, 20.41], [3.81, 13.94, 20.41], [0.0, 21.11, 20.41], [5.38, 16.17, 21.9], [6.07, 18.88, 22.0], [1.6, 18.91, 21.96], [2.25, 16.17, 21.9], [3.82, 20.04, 22.2], [7.62, 14.91, 22.37], [3.81, 14.91, 22.39], [0.03, 20.15, 22.29], [2.21, 13.51, 22.69], [1.61, 10.76, 22.65], [5.96, 10.77, 22.66], [5.39, 13.52, 22.69], [2.01, 17.49, 24.43], [5.73, 17.52, 24.38], [1.77, 12.08, 24.11], [5.77, 12.1, 24.11], [3.9, 19.14, 24.3], [0.04, 16.46, 23.98], [7.59, 12.99, 24.25], [3.76, 11.83, 24.6], [0.13, 19.41, 24.26], [3.83, 16.02, 24.12], [1.42, 10.75, 25.68], [6.03, 10.84, 25.73], [3.84, 20.63, 26.07], [0.11, 20.22, 26.08], [6.19, 18.86, 26.51], [1.99, 19.01, 26.5], [0.95, 4.58, 46.87], [0.95, 14.43, 45.22], [6.67, 12.5, 45.33], [6.67, 6.54, 44.75], [0.95, 4.25, 43.33], [6.67, 9.15, 43.05], [0.95, 7.14, 42.81], [0.95, 11.85, 42.12], [6.67, 6.13, 41.27], [6.67, 10.8, 40.59], [0.95, 8.78, 40.42], [6.67, 13.78, 40.02], [0.95, 11.42, 38.69], [0.95, 5.64, 38.3], [0.95, 14.4, 38.13], [6.67, 8.34, 37.38], [6.67, 13.34, 36.61], [0.95, 7.28, 35.87], [6.67, 5.26, 35.69], [0.95, 10.25, 35.3], [6.67, 7.9, 33.97], [0.95, 12.89, 33.58], [6.67, 10.87, 33.4], [1.13, 4.8, 32.62], [0.95, 9.81, 31.9], [0.76, 14.49, 31.14], [6.6, 12.46, 30.95], [7.05, 6.6, 30.39], [1.31, 4.18, 29.16], [7.32, 9.28, 28.74], [1.43, 7.08, 28.44], [7.1, 5.68, 27.03], [6.66, 15.36, 46.87], [6.67, 3.65, 45.22], [4.76, 1.72, 45.33], [4.76, 17.33, 44.75], [6.67, 15.04, 43.33], [4.76, 19.94, 43.05], [6.67, 17.92, 42.81], [6.67, 1.06, 42.12], [4.76, 16.91, 41.27], [4.76, 0.02, 40.59], [6.67, 19.57, 40.42], [4.76, 2.99, 40.02], [6.67, 0.64, 38.69], [6.67, 16.42, 38.3], [6.67, 3.62, 38.13], [4.76, 19.12, 37.38], [4.76, 2.56, 36.61], [6.67, 18.06, 35.87], [4.76, 16.04, 35.69], [6.67, 21.04, 35.3], [4.76, 18.68, 33.97], [6.67, 2.11, 33.58], [4.76, 0.09, 33.4], [6.49, 15.58, 32.61], [6.66, 20.59, 31.91], [6.86, 3.7, 31.14], [4.83, 1.66, 30.96], [4.38, 17.35, 30.4], [6.31, 14.97, 29.16], [4.19, 19.98, 28.79], [6.19, 17.87, 28.44], [4.2, 16.69, 27.0], [4.76, 4.58, 46.87], [4.76, 14.43, 45.22], [2.86, 12.5, 45.33], [2.85, 6.54, 44.75], [4.76, 4.25, 43.33], [2.86, 9.15, 43.05], [4.76, 7.14, 42.81], [4.76, 11.85, 42.12], [2.85, 6.13, 41.27], [2.85, 10.8, 40.59], [4.76, 8.78, 40.42], [2.86, 13.78, 40.02], [4.76, 11.42, 38.69], [4.76, 5.64, 38.3], [4.76, 14.4, 38.13], [2.85, 8.34, 37.38], [2.85, 13.34, 36.61], [4.76, 7.28, 35.87], [2.85, 5.26, 35.69], [4.76, 10.25, 35.3], [2.85, 7.9, 33.97], [4.76, 12.89, 33.58], [2.85, 10.87, 33.4], [4.97, 4.8, 32.63], [4.77, 9.81, 31.9], [4.55, 14.52, 31.14], [2.79, 12.45, 30.96], [3.24, 6.56, 30.4], [5.08, 4.17, 29.2], [3.43, 9.19, 28.79], [5.32, 7.2, 28.42], [3.42, 5.9, 27.0], [2.85, 15.36, 46.87], [2.85, 3.65, 45.22], [0.95, 1.72, 45.33], [0.95, 17.33, 44.75], [2.85, 15.04, 43.33], [0.95, 19.94, 43.05], [2.85, 17.92, 42.81], [2.85, 1.06, 42.12], [0.95, 16.91, 41.27], [0.95, 0.02, 40.59], [2.85, 19.57, 40.42], [0.95, 2.99, 40.02], [2.85, 0.64, 38.69], [2.85, 16.42, 38.3], [2.85, 3.62, 38.13], [0.95, 19.12, 37.38], [0.95, 2.56, 36.61], [2.85, 18.06, 35.87], [0.95, 16.04, 35.69], [2.86, 21.04, 35.3], [0.95, 18.68, 33.97], [2.85, 2.11, 33.58], [0.95, 0.09, 33.4], [2.65, 15.58, 32.63], [2.85, 20.59, 31.91], [3.06, 3.74, 31.15], [1.02, 1.67, 30.95], [0.56, 17.39, 30.39], [2.54, 14.96, 29.19], [0.3, 20.07, 28.74], [2.3, 17.98, 28.42], [0.52, 16.46, 27.03]], "relaxed_positions_A": [[5.93, 8.13, 6.9], [1.7, 8.14, 6.89], [3.81, 9.62, 7.12], [7.62, 9.26, 7.22], [1.49, 0.01, 7.44], [6.13, 0.01, 7.44], [1.93, 6.74, 8.9], [5.7, 6.74, 8.89], [1.81, 1.2, 9.06], [5.82, 1.2, 9.06], [3.81, 8.34, 8.93], [0.0, 5.55, 9.04], [0.0, 2.13, 8.99], [3.81, 0.68, 8.76], [0.0, 8.57, 9.05], [3.81, 5.23, 8.97], [1.6, 21.53, 10.58], [2.25, 2.71, 10.44], [5.37, 2.71, 10.43], [6.03, 21.53, 10.58], [7.62, 4.05, 10.74], [3.81, 9.31, 10.97], [7.62, 9.36, 10.96], [3.81, 4.12, 10.74], [6.03, 8.11, 11.22], [5.38, 5.39, 11.25], [2.24, 5.39, 11.25], [1.6, 8.11, 11.22], [5.72, 1.35, 12.78], [1.91, 1.35, 12.78], [5.72, 6.74, 12.78], [1.91, 6.74, 12.78], [0.0, 2.7, 12.78], [3.81, 0.0, 12.78], [3.81, 7.63, 12.78], [0.0, 5.85, 12.78], [3.81, 3.16, 12.78], [0.0, 10.32, 12.78], [5.39, 5.39, 14.36], [6.05, 8.09, 14.36], [1.58, 8.09, 14.36], [2.23, 5.39, 14.36], [3.81, 9.44, 14.69], [0.0, 4.04, 14.69], [3.81, 4.04, 14.69], [0.0, 9.44, 14.69], [2.23, 2.7, 15.02], [1.58, 0.0, 15.02], [6.05, 0.0, 15.02], [5.39, 2.7, 15.02], [1.91, 6.74, 16.59], [5.72, 6.74, 16.59], [1.91, 1.35, 16.59], [5.72, 1.35, 16.59], [3.81, 8.09, 16.59], [0.0, 5.39, 16.59], [0.0, 2.23, 16.59], [3.81, 0.46, 16.59], [0.0, 8.55, 16.59], [3.81, 4.93, 16.59], [1.58, 0.0, 18.17], [2.23, 2.7, 18.17], [5.39, 2.7, 18.17], [6.05, 0.0, 18.17], [0.0, 4.04, 18.5], [3.81, 9.44, 18.5], [0.0, 9.44, 18.5], [3.81, 4.04, 18.5], [6.05, 8.09, 18.83], [5.39, 5.39, 18.83], [2.23, 5.39, 18.83], [1.58, 8.09, 18.83], [5.72, 1.35, 20.41], [1.91, 1.35, 20.41], [5.72, 6.74, 20.41], [1.91, 6.74, 20.41], [0.0, 2.7, 20.41], [3.81, 0.0, 20.41], [3.81, 7.63, 20.41], [0.0, 5.85, 20.41], [3.81, 3.16, 20.41], [0.0, 10.32, 20.41], [5.38, 5.39, 21.92], [6.02, 8.12, 21.97], [1.55, 8.1, 22.0], [2.24, 5.39, 21.92], [3.8, 9.27, 22.21], [7.62, 4.11, 22.37], [3.82, 4.12, 22.39], [7.6, 9.37, 22.29], [2.24, 2.72, 22.68], [1.66, 21.55, 22.66], [6.02, 21.54, 22.65], [5.43, 2.73, 22.69], [1.9, 6.73, 24.36], [5.62, 6.7, 24.39], [1.86, 1.31, 24.12], [5.86, 1.3, 24.11], [3.73, 8.35, 24.3], [7.59, 5.65, 24.0], [0.04, 2.21, 24.26], [3.87, 1.02, 24.59], [7.51, 8.62, 24.26], [3.8, 5.21, 24.14], [1.6, 0.04, 25.72], [6.21, 21.53, 25.68], [3.77, 9.82, 26.08], [7.51, 9.42, 26.07], [5.64, 8.21, 26.51], [1.45, 8.08, 26.51], [5.93, 18.92, 6.9], [1.7, 18.92, 6.89], [3.81, 20.41, 7.12], [7.62, 20.04, 7.22], [1.49, 10.79, 7.44], [6.13, 10.79, 7.44], [1.93, 17.53, 8.9], [5.7, 17.53, 8.89], [1.81, 11.99, 9.06], [5.82, 11.98, 9.06], [3.81, 19.12, 8.93], [0.0, 16.33, 9.04], [0.0, 12.92, 8.99], [3.81, 11.46, 8.76], [0.0, 19.35, 9.05], [3.81, 16.01, 8.97], [1.6, 10.75, 10.58], [2.25, 13.49, 10.44], [5.37, 13.5, 10.43], [6.03, 10.75, 10.58], [7.62, 14.84, 10.74], [3.81, 20.1, 10.97], [7.62, 20.14, 10.96], [3.81, 14.9, 10.74], [6.03, 18.89, 11.22], [5.38, 16.17, 11.25], [2.24, 16.17, 11.25], [1.6, 18.89, 11.22], [5.72, 12.13, 12.78], [1.91, 12.13, 12.78], [5.72, 17.52, 12.78], [1.91, 17.52, 12.78], [0.0, 13.48, 12.78], [3.81, 10.78, 12.78], [3.81, 18.41, 12.78], [0.0, 16.64, 12.78], [3.81, 13.94, 12.78], [0.0, 21.11, 12.78], [5.39, 16.18, 14.36], [6.05, 18.87, 14.36], [1.58, 18.87, 14.36], [2.23, 16.18, 14.36], [3.81, 20.22, 14.69], [0.0, 14.83, 14.69], [3.81, 14.83, 14.69], [0.0, 20.22, 14.69], [2.23, 13.48, 15.02], [1.58, 10.78, 15.02], [6.05, 10.78, 15.02], [5.39, 13.48, 15.02], [1.91, 17.52, 16.59], [5.72, 17.52, 16.59], [1.91, 12.13, 16.59], [5.72, 12.13, 16.59], [3.81, 18.87, 16.59], [0.0, 16.18, 16.59], [0.0, 13.02, 16.59], [3.81, 11.25, 16.59], [0.0, 19.33, 16.59], [3.81, 15.71, 16.59], [1.58, 10.78, 18.17], [2.23, 13.48, 18.17], [5.39, 13.48, 18.17], [6.05, 10.78, 18.17], [0.0, 14.83, 18.5], [3.81, 20.22, 18.5], [0.0, 20.22, 18.5], [3.81, 14.83, 18.5], [6.05, 18.87, 18.83], [5.39, 16.18, 18.83], [2.23, 16.18, 18.83], [1.58, 18.87, 18.83], [5.72, 12.13, 20.41], [1.91, 12.13, 20.41], [5.72, 17.52, 20.41], [1.91, 17.52, 20.41], [0.0, 13.48, 20.41], [3.81, 10.78, 20.41], [3.81, 18.41, 20.41], [0.0, 16.64, 20.41], [3.81, 13.94, 20.41], [0.0, 21.11, 20.41], [5.38, 16.17, 21.92], [6.07, 18.88, 22.0], [1.6, 18.9, 21.97], [2.25, 16.18, 21.92], [3.83, 20.06, 22.21], [7.63, 14.9, 22.37], [3.81, 14.9, 22.39], [0.03, 20.15, 22.29], [2.2, 13.51, 22.69], [1.61, 10.76, 22.65], [5.97, 10.77, 22.66], [5.39, 13.51, 22.68], [2.0, 17.48, 24.39], [5.73, 17.51, 24.36], [1.77, 12.08, 24.11], [5.77, 12.1, 24.12], [3.89, 19.13, 24.3], [0.04, 16.44, 24.0], [7.59, 12.99, 24.26], [3.76, 11.8, 24.59], [0.12, 19.4, 24.26], [3.83, 15.99, 24.14], [1.41, 10.75, 25.68], [6.02, 10.82, 25.72], [3.86, 20.61, 26.08], [0.11, 20.21, 26.07], [6.17, 18.86, 26.51], [1.99, 19.0, 26.51], [0.95, 4.61, 46.85], [0.95, 14.46, 45.2], [6.67, 12.53, 45.31], [6.67, 6.58, 44.73], [0.95, 4.28, 43.3], [6.67, 9.19, 43.03], [0.95, 7.17, 42.78], [0.95, 11.88, 42.09], [6.67, 6.16, 41.25], [6.67, 10.84, 40.57], [0.95, 8.82, 40.39], [6.67, 13.81, 40.0], [0.95, 11.46, 38.67], [0.95, 5.67, 38.28], [0.95, 14.43, 38.1], [6.67, 8.37, 37.36], [6.67, 13.37, 36.59], [0.95, 7.31, 35.85], [6.67, 5.29, 35.67], [0.95, 10.29, 35.28], [6.67, 7.93, 33.95], [0.95, 12.93, 33.56], [6.67, 10.91, 33.38], [1.13, 4.81, 32.62], [0.96, 9.83, 31.89], [0.75, 14.5, 31.13], [6.6, 12.46, 30.95], [7.06, 6.57, 30.39], [1.31, 4.16, 29.15], [7.33, 9.25, 28.75], [1.45, 7.08, 28.42], [7.13, 5.68, 27.04], [6.67, 15.39, 46.85], [6.67, 3.68, 45.2], [4.76, 1.75, 45.31], [4.76, 17.36, 44.73], [6.67, 15.07, 43.3], [4.77, 19.97, 43.03], [6.67, 17.95, 42.78], [6.67, 1.1, 42.09], [4.76, 16.95, 41.25], [4.76, 0.05, 40.57], [6.67, 19.6, 40.39], [4.76, 3.03, 40.0], [6.67, 0.67, 38.67], [6.67, 16.45, 38.28], [6.67, 3.65, 38.1], [4.76, 19.15, 37.36], [4.76, 2.59, 36.59], [6.67, 18.09, 35.85], [4.76, 16.07, 35.67], [6.67, 21.07, 35.28], [4.76, 18.71, 33.95], [6.67, 2.14, 33.56], [4.76, 0.12, 33.38], [6.49, 15.59, 32.62], [6.66, 20.61, 31.89], [6.87, 3.72, 31.13], [4.83, 1.66, 30.96], [4.38, 17.3, 30.41], [6.31, 14.95, 29.15], [4.19, 19.94, 28.82], [6.18, 17.87, 28.42], [4.19, 16.68, 27.0], [4.76, 4.61, 46.85], [4.76, 14.46, 45.2], [2.86, 12.53, 45.31], [2.86, 6.58, 44.73], [4.76, 4.28, 43.3], [2.86, 9.19, 43.03], [4.76, 7.17, 42.78], [4.76, 11.88, 42.09], [2.86, 6.16, 41.25], [2.86, 10.84, 40.57], [4.76, 8.82, 40.39], [2.86, 13.81, 40.0], [4.76, 11.46, 38.67], [4.76, 5.67, 38.28], [4.76, 14.43, 38.1], [2.86, 8.37, 37.36], [2.86, 13.37, 36.59], [4.76, 7.31, 35.85], [2.86, 5.29, 35.67], [4.76, 10.29, 35.28], [2.86, 7.93, 33.95], [4.76, 12.93, 33.56], [2.86, 10.91, 33.38], [4.97, 4.8, 32.63], [4.77, 9.83, 31.89], [4.55, 14.53, 31.14], [2.79, 12.45, 30.96], [3.24, 6.52, 30.41], [5.08, 4.15, 29.18], [3.44, 9.15, 28.82], [5.33, 7.18, 28.39], [3.43, 5.89, 27.0], [2.85, 15.39, 46.85], [2.86, 3.68, 45.2], [0.95, 1.75, 45.31], [0.95, 17.36, 44.73], [2.86, 15.07, 43.3], [0.95, 19.97, 43.03], [2.86, 17.95, 42.78], [2.86, 1.1, 42.09], [0.95, 16.95, 41.25], [0.95, 0.05, 40.57], [2.86, 19.6, 40.39], [0.95, 3.03, 40.0], [2.86, 0.67, 38.67], [2.86, 16.45, 38.28], [2.86, 3.65, 38.1], [0.95, 19.15, 37.36], [0.95, 2.59, 36.59], [2.86, 18.09, 35.85], [0.95, 16.07, 35.67], [2.86, 21.07, 35.28], [0.95, 18.71, 33.95], [2.86, 2.14, 33.56], [0.95, 0.12, 33.38], [2.65, 15.59, 32.63], [2.85, 20.61, 31.89], [3.06, 3.74, 31.14], [1.02, 1.67, 30.95], [0.56, 17.35, 30.39], [2.53, 14.94, 29.18], [0.29, 20.04, 28.75], [2.29, 17.97, 28.4], [0.49, 16.47, 27.04]], "largest_force_eV_per_A": 0.052}, "notes_on_the_results": {"warnings": ["La₂Zr₂O₇'s bare levels, and so the dipole, are those of its partly filled plane, and may be far from a real surface's. So may the line-up, where the crystals hardly bond."]}, "run_times": ["structure search with the learned potential PET-MAD and D3 (348 atoms): 1,064 s on 16 vCPUs (AMD EPYC).", "r²SCAN+rVV10 potentials and edges of a bulk crystal in our DFT code, 2 runs (8 to 22 atoms): 7 to 9 s each on 16 vCPUs (AMD EPYC).", "HSE06 band edges of a bulk crystal in our DFT code (22 atoms): 13 s on 60 vCPUs (AMD EPYC).", "HSE06 band edges of a bulk crystal in our DFT code (8 atoms): 21 s on 16 vCPUs (AMD EPYC).", "r²SCAN+rVV10 relaxation of a slab in our DFT code, 2 runs (348 atoms): 1,050 to 1,091 s each on 60 vCPUs (Intel Xeon).", "r²SCAN+rVV10 single point of a slab in our DFT code, 2 runs (348 atoms): 589 to 834 s each on 60 vCPUs (Intel Xeon).", "r²SCAN+rVV10 relaxation of a slab in our DFT code, 3 runs (128 to 220 atoms): 86 to 435 s each on 16 vCPUs (Intel Xeon).", "r²SCAN+rVV10 single point of a slab in our DFT code, 3 runs (128 to 220 atoms): 173 to 655 s each on 16 vCPUs (Intel Xeon)."]}